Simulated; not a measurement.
{"material": "amorphous Si₉₂Y₈ oxynitride with 10% N", "family": "silicate, aluminate and oxynitride glasses", "design": {"Al": 0, "Mg": 0, "Sr": 0, "La": 0, "Y": 8, "Sc": 0, "Ta": 0, "Ti": 0, "nitrogen": 10}, "nominal_atomic_percent": {"Si": 32.09, "Y": 2.79, "O": 58.6, "N": 6.51}, "method": "One small cell of this glass, which a learned potential quenched from the melt. r²SCAN in the DFT code relaxed the atoms without spin, in a cell whose volume the potential had set, and HSE06 was run on the result. A gap lies between a cell's highest filled and lowest empty levels at Γ, so tail and defect states count. The formation energy is from the elements' crystals and O₂ and N₂ molecules, with no correction. The quench is many orders of magnitude faster than any real melt's, and the glass has no hydrogen or pores, so a deposited film may be denser or lighter. This composition may crystallise, unmix or lose nitrogen when it is really melted.", "check_against_measurements": "None of these values has been checked against measurements.", "atoms_in_the_cell": {"N": 6, "O": 48, "Si": 27, "Y": 2}, "shows_crystalline_order": false, "formation_energy_ev_per_atom": -2.673, "r2scan_gap_ev": 3.334, "hse06_gap_ev": 4.245, "relaxation": {"converged": true, "steps": 15, "energy_change_ev": -0.323, "largest_force_left_ev_per_angstrom": 0.048}, "structure_from_the_learned_potential": {"cubic_cell_side_angstrom": 10.579, "positions_angstrom": {"N": [[9.311, 0.051, 7.614], [8.222, 6.926, 0.051], [1.031, 1.868, 7.465], [7.867, 1.645, 3.659], [6.946, 0.234, 1.787], [9.425, 10.156, 2.26]], "O": [[1.356, 4.456, 8.205], [3.175, 9.296, 10.464], [10.104, 8.809, 10.349], [9.382, 4.628, 7.453], [5.17, 8.908, 5.864], [2.165, 6.842, 2.87], [0.706, 3.415, 1.079], [8.259, 3.461, 5.535], [7.536, 0.562, 9.754], [1.385, 3.994, 5.618], [10.245, 7.438, 2.063], [4.456, 6.936, 10.011], [9.117, 4.932, 1.718], [3.924, 8.572, 2.234], [7.789, 7.161, 2.771], [9.694, 4.019, 9.857], [5.045, 4.321, 0.064], [10.203, 3.183, 3.755], [8.944, 2.262, 1.199], [4.545, 6.489, 6.985], [1.331, 9.305, 1.652], [6.688, 4.581, 7.447], [4.637, 0.826, 6.815], [7.839, 2.361, 7.869], [0.611, 8.302, 4.386], [3.194, 1.748, 4.678], [6.9, 10.242, 7.427], [2.636, 5.234, 0.583], [5.333, 1.582, 0.027], [3.219, 0.436, 2.149], [2.045, 4.154, 3.092], [9.889, 1.255, 5.385], [0.144, 5.715, 4.049], [3.493, 3.224, 6.9], [8.594, 8.113, 8.157], [10.453, 6.486, 9.055], [3.282, 2.838, 1.168], [4.568, 9.126, 8.287], [2.775, 9.829, 4.394], [5.244, 0.463, 3.814], [5.62, 2.819, 2.397], [5.596, 2.621, 5.081], [8.242, 8.919, 5.52], [2.616, 7.983, 6.112], [4.359, 6.994, 4.388], [0.913, 9.979, 6.347], [4.598, 6.081, 2.021], [5.727, 9.383, 10.501]], "Si": [[1.701, 3.287, 7.057], [0.803, 4.219, 4.148], [9.059, 2.401, 4.625], [8.433, 0.964, 2.082], [2.888, 9.576, 1.449], [4.498, 8.625, 9.82], [4.2, 5.704, 0.521], [6.356, 0.275, 0.269], [6.145, 1.888, 3.666], [4.876, 2.837, 0.945], [8.457, 9.251, 7.044], [4.176, 7.567, 5.889], [5.27, 9.941, 7.096], [3.752, 7.129, 2.928], [9.297, 7.563, 9.57], [10.34, 9.101, 1.358], [0.665, 7.064, 3.38], [8.635, 6.514, 1.577], [8.031, 3.809, 7.097], [7.97, 0.834, 8.261], [4.247, 2.123, 5.875], [2.151, 3.928, 1.489], [3.593, 0.466, 3.734], [1.704, 9.058, 5.331], [0.078, 0.751, 6.747], [9.702, 3.663, 0.856], [10.405, 4.905, 8.68]], "Y": [[7.586, 9.155, 3.446], [4.794, 4.84, 8.116]]}}, "structure_relaxed_by_dft": {"cubic_cell_side_angstrom": 10.579, "positions_angstrom": {"N": [[9.353, 0.033, 7.675], [8.202, 6.916, 0.04], [1.077, 1.862, 7.409], [7.946, 1.606, 3.639], [6.781, 0.571, 1.862], [9.223, 10.049, 2.134]], "O": [[1.409, 4.42, 8.209], [3.086, 9.423, 10.457], [10.142, 8.744, 10.32], [9.42, 4.591, 7.454], [5.205, 8.927, 5.943], [2.177, 6.863, 2.956], [0.686, 3.509, 1.131], [8.309, 3.328, 5.598], [7.565, 0.535, 9.854], [1.414, 4.049, 5.633], [10.22, 7.432, 2.079], [4.402, 7.064, 10.066], [9.015, 4.893, 1.712], [3.853, 8.591, 2.158], [7.728, 7.142, 2.774], [9.721, 4.004, 9.85], [4.995, 4.434, 0.005], [10.259, 3.13, 3.804], [9.009, 2.231, 1.161], [4.61, 6.492, 6.958], [1.243, 9.35, 1.694], [6.716, 4.488, 7.416], [4.721, 0.863, 6.804], [7.914, 2.347, 8.001], [0.565, 8.258, 4.453], [3.182, 1.663, 4.702], [6.942, 10.229, 7.516], [2.607, 5.321, 0.633], [5.3, 1.707, 10.483], [3.152, 0.459, 2.175], [2.1, 4.145, 3.116], [9.936, 1.147, 5.381], [0.136, 5.673, 3.994], [3.576, 3.221, 6.824], [8.615, 8.058, 8.14], [10.471, 6.441, 9.051], [3.238, 2.885, 1.071], [4.563, 9.207, 8.344], [2.75, 9.744, 4.373], [5.211, 0.319, 3.792], [5.557, 2.863, 2.314], [5.627, 2.501, 4.881], [8.256, 8.958, 5.548], [2.646, 7.937, 6.121], [4.454, 7.128, 4.36], [0.947, 9.917, 6.404], [4.61, 6.139, 2.024], [5.66, 9.507, 0.04]], "Si": [[1.742, 3.277, 7.03], [0.833, 4.206, 4.153], [9.114, 2.318, 4.651], [8.439, 0.98, 2.067], [2.789, 9.625, 1.455], [4.442, 8.747, 9.884], [4.161, 5.802, 0.526], [6.287, 0.415, 0.285], [6.193, 1.699, 3.376], [4.832, 2.926, 0.875], [8.481, 9.248, 7.077], [4.219, 7.594, 5.899], [5.315, 9.989, 7.149], [3.753, 7.177, 2.933], [9.305, 7.511, 9.559], [10.273, 9.034, 1.328], [0.636, 7.061, 3.387], [8.545, 6.473, 1.563], [8.09, 3.736, 7.13], [8.028, 0.811, 8.35], [4.335, 2.108, 5.777], [2.141, 3.982, 1.505], [3.572, 0.401, 3.751], [1.693, 9.001, 5.361], [0.124, 0.71, 6.766], [9.688, 3.674, 0.85], [10.447, 4.87, 8.672]], "Y": [[7.542, 9.119, 3.504], [4.834, 4.796, 8.04]]}}, "run_times": ["a learned potential's quench at 7 K/ps in LAMMPS, 4 melts to a run, 4 runs (399 to 401 atoms): 4,694 to 5,577 s each on 4 vCPUs (AMD EPYC).", "a learned potential's quench of 6 small cells in LAMMPS (80 atoms): 321 s on 4 vCPUs (AMD EPYC).", "r²SCAN relaxation, 6 runs (78 to 83 atoms): 35 to 125 s each on 16 vCPUs (AMD EPYC, Intel Xeon).", "r²SCAN single point, 6 runs (78 to 83 atoms): 6 to 9 s each on 16 vCPUs (AMD EPYC, Intel Xeon).", "HSE06 single point, 6 runs (78 to 83 atoms): 10 to 57 s each on 16 vCPUs (AMD EPYC, Intel Xeon)."]}